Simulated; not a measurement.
{"material": "P6₃/mmc Ti₃SiC₂(10-12) on I4/mmm Ba₂ZrO₄(001)", "family": "metals on semiconductors and insulators", "design": {"substrate": "Ba2ZrO4", "film": "Ti3SiC2", "fit": 1}, "method": "One abrupt interface between two stoichiometric slabs in vacuum, at 0 K, with the film strained to the substrate. Indices are on the axes of each space group's standard setting. Each crystal was relaxed beforehand in r²SCAN+rVV10 in VASP. The learned potential PET-MAD ranked its faces and endings, and with D3 chose the arrangement, and but for magnetic metals and some other magnets set the film's thinning and inner displacements and each slab's far face, which DFT holds as they are. r²SCAN+rVV10 in our DFT code (PAW, 480 eV, dipole correction) relaxed up to 6 Å on each side of the interface, and the same atoms of each slab alone, for up to three pairs of endings. The values are those of the pair with the highest work of separation less the cost of its two cuts, which is the potential's less what the bare slabs gain in DFT. Band edges are those of the unstrained bulk crystals in HSE06, plus any spin–orbit shift from r²SCAN in VASP, lined up by the atoms' potentials in each slab's middle, and followed to the interface along any field there.", "check_against_measurements": {"summary": "The barriers were compared with published measurements on 249 pairs, whatever face was measured and with a pair's two barriers related by its measured gap, and were 0.45 eV off for electrons and 0.53 for holes (root mean square), with the largest misses on wide gaps. Their differences between two substrates under one metal beat predicting none, though for electrons only narrowly without the gaps of over 5 eV, but those between two metals on one substrate didn't: they were 0.44 eV off against 0.38, though 70% of those measured at 0.2 eV or more had the right sign. The works were compared with those of 62 pairs, mostly from liquid drops on ceramics or glass and then raised by 28% (the median by which the solid metals' calculated surface energies exceed their liquids' measured surface tensions), and were 0.76 J/m² too high on average, most of all on nitrides, SiC and diamond, and their differences were worse than predicting none (1.04 against 0.54 J/m²). The dipole is unchecked. Where two metals' barriers were calculated to differ by 0.65 eV or more, the measured difference was typically a third of that, so a ranking of metals is the calculation's, and may not hold in real contacts. The 25 electron barriers that were calculated at 0.6 eV or less, with 1.5 eV or more for holes, were 0.5 eV too low on average. About a fifth of the library was added after this comparison: most of its magnets, ordered alloys and semimetals, every crystal of over 24 atoms, and those with Pr, Nd or a noble gas. Eleven electron barriers with those metals, seven of them Cr's, were then 0.77 eV off, or 0.43 without Cr on BN, which was 2.2 eV too low. Three more were stopped unfinished.", "properties": {"electron barrier": {"bar": "missed, with an error in a change of substrate of 0.63 eV, against a bar of 0.40 and 1.31 for predicting no change", "least_change_taken_as_resolved": "0.65 eV"}, "hole barrier": {"bar": "missed, with an error in a change of substrate of 0.80 eV, against a bar of 0.40 and 1.71 for predicting no change", "least_change_taken_as_resolved": "0.8 eV"}}, "failed": {"a barrier's change between two metals on one substrate": "an error of 0.44 eV, against a bar of 0.40 and 0.38 for predicting no change", "work of separation": "an error in a change of 1.04 J/m², against a bar of 0.45 and 0.54 for predicting no change"}}, "known_limit": "Against measurements of liquid metals on crystals with a gap, this method's works of separation did worse than predicting no change. They are those of ideal, clean faces, and can be many times the measured ones, above all on diamond, SiC and nitrides. Our DFT code often warns that a k-mesh, which is shifted off Γ, lacks the crystal's symmetry. For 107 bulk crystals with that warning, the HSE06 gaps were within 0.1 eV of VASP's. Its effect on the slabs is untested.", "warnings": ["Nothing tests how far the two crystals would react in time, or whether this interface could be grown. Other faces, endings or oxygen contents can give very different values."], "substrate": {"formula": "Ba2ZrO4", "space_group": "I4/mmm", "lattice_lengths_A": [4.182, 4.182, 13.431], "face": "(001)", "cells_in_the_ending": 1, "outer_planes_before_relaxing": "BaO, ZrO₂ at 2.1 Å", "on_the_relaxed_bare_face": "each element's outermost atom lies at a depth of 0.0 Å for O, 0.1 Å for Ba and 2.1 Å for Zr", "hse06_gap_eV": 4.61, "r2scan_rvv10_gap_without_spin_orbit_coupling_eV": 3.61, "spin_orbit_coupling_included": true, "bare_ionisation_energy_eV": 4.72, "bare_electron_affinity_eV": 0.11}, "film": {"formula": "Ti3SiC2", "space_group": "P6_3/mmc", "lattice_lengths_A": [3.066, 3.066, 17.651], "face": "(10-12)", "cells_in_the_ending": 1, "outer_planes_before_relaxing": "Ti, TiSiC at 1.2 Å, C at 1.9 Å, Ti₃ at 2.4 Å (the cut goes through a plane of Ti₃, and leaves it partly filled, with Ti)", "on_the_relaxed_bare_face": "each element's outermost atom lies at a depth of 0.0 Å for Ti, 0.6 Å for Si and 1.0 Å for C", "note": "The lattice lengths are the unstrained crystal's, and the bare levels the strained film's.", "bare_work_function_eV": 3.61}, "fit": "2 cells of Ti₃SiC₂(10-12) on 6 of Ba₂ZrO₄(001), with [1-210] along [1-10], in 104.9 Å² and 246 atoms; the film is strained by −3.6% and −3.8% in the plane and +2.3% along its normal", "values": {"electron_barrier_eV": 1.08, "hole_barrier_eV": 3.53, "work_of_separation_J_per_m2": 0.93, "shortest_distance_across_A": 1.88, "interface_dipole_eV": 2.42}, "standard_errors": {"work_of_separation_J_per_m2": 0.09, "electron_barrier_eV": 0.45, "hole_barrier_eV": 0.45, "interface_dipole_eV": 0.06, "shortest_distance_across_A": 0.11}, "definitions": {"electron_barrier_eV": "The substrate's conduction edge less the Fermi level.", "hole_barrier_eV": "The Fermi level less the substrate's valence edge.", "work_of_separation_J_per_m2": "The energy to part the interface into two relaxed slabs, with the film still strained.", "shortest_distance_across_A": "The shortest distance between an atom of the substrate and one of the film.", "interface_dipole_eV": "How far joining raises the film's levels against the substrate's, from where a common vacuum level puts them.", "standard_errors": "Rough allowances for tied endings, a field in a slab, charge in r²SCAN's bands or a semimetal's gap on the k-mesh. They aren't statistical, and leave out the method's own error."}, "search": ["the learned potential PET-MAD, with D3's dispersion, relaxed 32 placings of 2 pairs of endings, and has a work of separation of 0.93 J/m² for this one", "Ba₂ZrO₄ ends, before relaxing and in one cell of its face, in BaO, ZrO₂ at 2.1 Å", "Ti₃SiC₂ ends, before relaxing and in one cell of its face, in Ti, TiSiC at 1.2 Å, C at 1.9 Å, Ti₃ at 2.4 Å (the cut goes through a plane of Ti₃, and leaves it partly filled, with Ti)"], "other_endings": ["in the same DFT with Ti₃SiC₂ ending in SiC, Ti at 0.3 Å, C at 0.8 Å, Ti₃ at 1.3 Å (the cut goes through a plane of TiSi₂C₂, and leaves it partly filled, with SiC), which ranks 0.07 J/m² behind: electron barrier 1.98 eV, hole barrier 2.63 eV, dipole +2.55 eV and work of separation 1.12 J/m², with a bare work function of 4.64 eV for Ti₃SiC₂ and Si–O nearest across (its joined cell's furthest atom, of Si, moved 0.88 Å)", "another pair of endings ties with the first, in this ranking or in the potential's alone, so its values could have come first"], "bonding": "shortest distance across 1.88 Å (Ti–O, the film's atom first); contacts within 1.17 times their covalent radii and 0.7 Å of both atoms' shortest: Ti–O 1.9 per nm² at 1.88–1.94 Å, Si–Ba 1.9 per nm² at 3.17–3.80 Å, C–Ba 1.0 per nm² at 3.23 Å, Ti–Ba 2.9 per nm² at 3.57–4.22 Å", "structure": {"cell_A": [[4.182, 4.182, 0.0], [-12.545, 12.545, 0.0], [0.0, 0.0, 48.0]], "symbols": "O Ba Zr O O Ba O O Ba Zr O O Ba O O Ba Zr O O Ba O O Ba Zr O O Ba O O Ba Zr O O Ba O O Ba Zr O O Ba O O Ba Zr O O Ba O O Ba Zr O O Ba O O Ba Zr O O Ba O O Ba Zr O O Ba O O Ba Zr O O Ba O O Ba Zr O O Ba O O Ba Zr O O Ba O O Ba Zr O O Ba O O Ba Zr O O Ba O O Ba Zr O O Ba O O Ba Zr O O Ba O O Ba Zr O O Ba O Ti Si C Ti C Ti Ti Ti C Ti C Si Si C Ti C Ti Ti Ti Ti C Ti C Si Si C Ti C Ti Ti Ti Ti C Ti C Si Si C Ti C Ti Ti Ti Ti C Ti C Si Si C Ti C Ti Ti Ti C Ti C Si Ti Ti Si C Ti C Ti Ti Ti C Ti C Si Si C Ti C Ti Ti Ti Ti C Ti C Si Si C Ti C Ti Ti Ti Ti C Ti C Si Si C Ti C Ti Ti Ti Ti C Ti C Si Si C Ti C Ti Ti Ti C Ti C Si Ti", "substrate_atoms": 126, "positions_from_the_learned_potential_A": [[-4.19, 12.55, 6.75], [-6.27, 10.46, 6.87], [-4.18, 12.55, 8.82], [-6.28, 8.36, 8.82], [-8.37, 10.46, 8.82], [-6.28, 10.45, 10.83], [-8.37, 8.37, 10.97], [-6.27, 10.45, 13.43], [-8.36, 8.36, 13.57], [-6.27, 10.45, 15.55], [-8.36, 10.45, 15.55], [-6.27, 8.36, 15.55], [-8.36, 8.36, 17.53], [-6.27, 10.45, 17.67], [-8.47, 8.47, 20.21], [-6.26, 10.41, 20.29], [-4.16, 12.5, 22.31], [-6.29, 8.37, 22.3], [-8.4, 10.45, 22.51], [-6.11, 10.33, 24.31], [-4.13, 12.34, 24.4], [-8.37, 12.55, 6.75], [-10.45, 10.46, 6.87], [-8.37, 12.55, 8.82], [-6.28, 12.54, 8.82], [-8.37, 14.64, 8.82], [-6.28, 14.64, 10.83], [-8.37, 12.55, 10.97], [-10.45, 10.45, 13.43], [-8.36, 12.54, 13.57], [-10.45, 10.45, 15.55], [-8.36, 14.64, 15.55], [-6.27, 12.54, 15.55], [-8.36, 12.54, 17.53], [-10.45, 10.45, 17.67], [-8.25, 12.38, 20.23], [-6.23, 14.57, 20.29], [-8.38, 12.53, 22.27], [-6.31, 12.51, 22.51], [-8.38, 14.62, 22.12], [-5.98, 14.31, 24.47], [-8.82, 12.68, 24.52], [-0.01, 8.37, 6.75], [-2.09, 6.28, 6.87], [-0.0, 8.37, 8.82], [-2.1, 4.18, 8.82], [-4.19, 6.27, 8.82], [-2.09, 6.27, 10.83], [-4.19, 4.19, 10.97], [-2.09, 6.27, 13.43], [-4.18, 4.18, 13.57], [-2.09, 6.27, 15.55], [-4.18, 6.27, 15.55], [-2.09, 4.18, 15.55], [-4.18, 4.18, 17.53], [-2.09, 6.27, 17.67], [-4.25, 4.39, 20.14], [-2.16, 6.32, 20.26], [-0.02, 8.37, 22.29], [-2.1, 4.22, 22.17], [-4.22, 6.28, 22.48], [-2.04, 6.17, 24.55], [0.07, 8.19, 24.31], [-4.19, 8.37, 6.75], [-6.27, 6.28, 6.87], [-4.18, 8.37, 8.82], [-2.1, 8.36, 8.82], [-4.19, 10.46, 8.82], [-2.09, 10.45, 10.83], [-4.19, 8.37, 10.97], [-2.09, 10.45, 13.43], [-4.18, 8.36, 13.57], [-2.09, 10.45, 15.55], [-4.18, 10.45, 15.55], [-2.09, 8.36, 15.55], [-4.18, 8.36, 17.53], [-2.09, 10.45, 17.67], [-4.19, 8.27, 20.19], [-6.24, 6.25, 20.27], [-4.16, 8.32, 22.32], [-2.1, 8.38, 22.34], [-4.22, 10.44, 22.19], [-2.13, 10.38, 24.35], [-4.21, 8.59, 24.38], [4.17, 4.19, 6.75], [-10.45, 14.64, 6.87], [4.18, 4.18, 8.82], [-10.46, 12.54, 8.82], [-0.01, 2.09, 8.82], [2.09, 2.09, 10.83], [-0.01, 0.01, 10.97], [2.09, 2.09, 13.43], [0.0, 0.0, 13.57], [2.09, 2.09, 15.55], [-0.0, 2.09, 15.55], [-10.45, 12.54, 15.55], [0.0, 0.0, 17.53], [2.09, 2.09, 17.67], [-0.04, 0.06, 20.16], [2.05, 2.14, 20.22], [-12.49, 12.51, 22.18], [-10.46, 12.61, 22.12], [-0.03, 2.08, 22.41], [1.99, 2.33, 23.95], [-8.07, 16.22, 24.43], [-0.01, 4.19, 6.75], [-2.09, 2.09, 6.87], [-0.0, 4.18, 8.82], [2.09, 4.18, 8.82], [-0.01, 6.27, 8.82], [2.09, 6.27, 10.83], [-0.01, 4.19, 10.97], [-2.09, 2.09, 13.43], [-0.0, 4.18, 13.57], [-2.09, 2.09, 15.55], [0.0, 6.27, 15.55], [2.09, 4.18, 15.55], [-0.0, 4.18, 17.53], [-2.09, 2.09, 17.67], [0.09, 4.02, 20.12], [-2.07, 2.12, 20.26], [-0.05, 4.27, 22.22], [2.13, 4.22, 22.31], [0.02, 6.31, 21.99], [2.0, 6.36, 24.28], [-0.03, 4.53, 24.25], [-7.68, 15.44, 41.25], [-6.0, 13.75, 40.59], [-9.27, 14.94, 40.2], [-5.61, 11.26, 39.74], [-3.61, 11.36, 39.38], [-3.62, 9.27, 38.8], [3.76, 4.01, 38.81], [-8.03, 13.7, 38.78], [-1.55, 9.28, 38.45], [-1.7, 7.34, 37.84], [2.02, 3.65, 37.71], [-6.47, 12.13, 37.49], [0.84, 6.84, 37.49], [-7.6, 15.36, 37.6], [-3.97, 11.72, 37.28], [-4.09, 9.74, 36.79], [2.52, 5.24, 36.54], [-2.04, 9.78, 36.28], [-9.33, 14.99, 36.32], [-6.56, 14.32, 36.14], [-4.16, 5.63, 35.81], [-0.12, 7.87, 35.24], [3.58, 4.18, 35.08], [-4.93, 12.68, 35.09], [0.33, 5.35, 35.07], [-8.17, 13.83, 34.96], [-6.58, 8.07, 34.75], [-2.53, 10.29, 34.22], [1.97, 3.7, 33.89], [-2.55, 8.21, 33.73], [-7.78, 15.53, 33.73], [-9.17, 10.64, 33.57], [-0.49, 8.23, 33.23], [-0.6, 6.24, 32.71], [-11.55, 13.03, 32.5], [-5.41, 11.15, 32.58], [1.96, 5.84, 32.34], [-6.56, 14.32, 32.38], [-2.93, 10.66, 32.19], [-3.05, 8.68, 31.63], [3.58, 4.16, 31.32], [-1.0, 8.71, 31.17], [-8.26, 13.93, 31.15], [-5.43, 13.26, 30.97], [-3.13, 4.56, 30.65], [0.93, 6.77, 30.17], [-7.9, 15.64, 29.88], [-4.72, 10.98, 30.25], [1.39, 4.26, 29.92], [-7.03, 12.76, 29.77], [-5.53, 6.91, 29.56], [-1.53, 9.18, 28.91], [-9.56, 15.2, 28.67], [-1.5, 7.09, 28.65], [-6.68, 14.48, 28.66], [0.56, 7.09, 28.04], [0.46, 5.1, 27.68], [-10.34, 11.86, 27.27], [2.98, 4.85, 27.24], [-7.94, 15.87, 26.26], [-9.77, 13.35, 41.25], [-8.09, 11.66, 40.59], [-11.36, 12.85, 40.2], [-7.7, 9.17, 39.74], [-5.7, 9.27, 39.38], [-5.71, 7.18, 38.8], [1.66, 1.92, 38.81], [-10.12, 11.61, 38.78], [-3.64, 7.19, 38.45], [-3.79, 5.25, 37.84], [-0.07, 1.56, 37.71], [-8.56, 10.04, 37.49], [-1.25, 4.75, 37.49], [-9.69, 13.27, 37.6], [-6.06, 9.62, 37.28], [-6.18, 7.65, 36.79], [0.43, 3.15, 36.54], [-4.13, 7.69, 36.28], [-11.42, 12.9, 36.32], [-8.66, 12.23, 36.14], [-2.07, 7.72, 35.81], [-2.21, 5.78, 35.24], [1.49, 2.09, 35.08], [-7.02, 10.59, 35.09], [-1.76, 3.26, 35.07], [-10.26, 11.74, 34.96], [-4.49, 10.16, 34.75], [-4.62, 8.2, 34.22], [-0.12, 1.61, 33.89], [-4.64, 6.12, 33.73], [-9.87, 13.44, 33.73], [-7.08, 12.73, 33.57], [-2.58, 6.14, 33.23], [-2.7, 4.16, 32.71], [-9.47, 15.12, 32.5], [-7.51, 9.03, 32.54], [-0.17, 3.7, 32.31], [-8.63, 12.21, 32.37], [-5.03, 8.62, 32.12], [-5.17, 6.62, 31.6], [1.5, 2.07, 31.31], [-3.1, 6.61, 31.17], [-10.33, 11.85, 31.15], [-7.47, 11.12, 30.92], [-1.03, 6.65, 30.66], [-1.15, 4.68, 30.14], [-9.96, 13.56, 29.89], [-6.14, 9.31, 29.62], [-0.72, 2.16, 30.0], [-9.1, 10.64, 29.76], [-3.45, 8.96, 29.57], [-3.6, 7.05, 29.01], [-11.61, 13.11, 28.78], [-3.61, 5.0, 28.64], [-8.75, 12.38, 28.68], [-1.56, 5.07, 27.97], [-1.63, 3.06, 27.78], [-8.28, 14.08, 27.29], [0.8, 2.37, 26.96], [-9.63, 13.29, 26.15]], "relaxed_positions_A": [[-4.19, 12.55, 6.75], [-6.27, 10.46, 6.87], [-4.18, 12.55, 8.82], [-6.28, 8.36, 8.82], [-8.37, 10.46, 8.82], [-6.28, 10.45, 10.83], [-8.37, 8.37, 10.97], [-6.27, 10.45, 13.43], [-8.36, 8.36, 13.57], [-6.27, 10.45, 15.55], [-8.36, 10.45, 15.55], [-6.27, 8.36, 15.55], [-8.36, 8.36, 17.53], [-6.27, 10.45, 17.67], [-8.46, 8.46, 20.19], [-6.28, 10.43, 20.32], [-4.17, 12.5, 22.32], [-6.29, 8.4, 22.31], [-8.43, 10.45, 22.45], [-6.12, 10.3, 24.42], [-4.13, 12.39, 24.39], [-8.37, 12.55, 6.75], [-10.45, 10.46, 6.87], [-8.37, 12.55, 8.82], [-6.28, 12.54, 8.82], [-8.37, 14.64, 8.82], [-6.28, 14.64, 10.83], [-8.37, 12.55, 10.97], [-10.45, 10.45, 13.43], [-8.36, 12.54, 13.57], [-10.45, 10.45, 15.55], [-8.36, 14.64, 15.55], [-6.27, 12.54, 15.55], [-8.36, 12.54, 17.53], [-10.45, 10.45, 17.67], [-8.29, 12.42, 20.2], [-6.23, 14.58, 20.31], [-8.39, 12.53, 22.28], [-6.32, 12.5, 22.47], [-8.38, 14.63, 22.14], [-5.99, 14.31, 24.48], [-8.74, 12.68, 24.44], [-0.01, 8.37, 6.75], [-2.09, 6.28, 6.87], [-0.0, 8.37, 8.82], [-2.1, 4.18, 8.82], [-4.19, 6.27, 8.82], [-2.09, 6.27, 10.83], [-4.19, 4.19, 10.97], [-2.09, 6.27, 13.43], [-4.18, 4.18, 13.57], [-2.09, 6.27, 15.55], [-4.18, 6.27, 15.55], [-2.09, 4.18, 15.55], [-4.18, 4.18, 17.53], [-2.09, 6.27, 17.67], [-4.23, 4.4, 20.11], [-2.19, 6.33, 20.27], [-0.04, 8.39, 22.26], [-2.12, 4.24, 22.21], [-4.24, 6.29, 22.45], [-2.02, 6.27, 24.5], [-0.05, 8.14, 24.28], [-4.19, 8.37, 6.75], [-6.27, 6.28, 6.87], [-4.18, 8.37, 8.82], [-2.1, 8.36, 8.82], [-4.19, 10.46, 8.82], [-2.09, 10.45, 10.83], [-4.19, 8.37, 10.97], [-2.09, 10.45, 13.43], [-4.18, 8.36, 13.57], [-2.09, 10.45, 15.55], [-4.18, 10.45, 15.55], [-2.09, 8.36, 15.55], [-4.18, 8.36, 17.53], [-2.09, 10.45, 17.67], [-4.23, 8.29, 20.16], [-6.26, 6.27, 20.29], [-4.18, 8.35, 22.32], [-2.12, 8.38, 22.26], [-4.2, 10.45, 22.19], [-2.12, 10.38, 24.42], [-4.18, 8.58, 24.36], [4.17, 4.19, 6.75], [-10.45, 14.64, 6.87], [4.18, 4.18, 8.82], [-10.46, 12.54, 8.82], [-0.01, 2.09, 8.82], [2.09, 2.09, 10.83], [-0.01, 0.01, 10.97], [2.09, 2.09, 13.43], [0.0, 0.0, 13.57], [2.09, 2.09, 15.55], [0.0, 2.09, 15.55], [-10.45, 12.54, 15.55], [0.0, 0.0, 17.53], [2.09, 2.09, 17.67], [-0.04, 0.06, 20.15], [2.05, 2.13, 20.25], [-12.51, 12.52, 22.19], [-10.48, 12.64, 22.14], [-0.07, 2.1, 22.39], [1.96, 2.3, 23.96], [-8.18, 16.29, 24.46], [-0.01, 4.19, 6.75], [-2.09, 2.09, 6.87], [-0.0, 4.18, 8.82], [2.09, 4.18, 8.82], [-0.01, 6.27, 8.82], [2.09, 6.27, 10.83], [-0.01, 4.19, 10.97], [-2.09, 2.09, 13.43], [0.0, 4.18, 13.57], [-2.09, 2.09, 15.55], [0.0, 6.27, 15.55], [2.09, 4.18, 15.55], [0.0, 4.18, 17.53], [-2.09, 2.09, 17.67], [0.05, 4.03, 20.11], [-2.07, 2.13, 20.28], [-0.07, 4.28, 22.21], [2.1, 4.24, 22.27], [-0.01, 6.32, 21.97], [1.98, 6.36, 24.27], [-0.02, 4.56, 24.24], [-7.46, 15.39, 41.2], [-5.77, 13.7, 40.54], [-9.05, 14.89, 40.15], [-5.38, 11.21, 39.68], [-3.39, 11.31, 39.33], [-3.4, 9.22, 38.75], [3.98, 3.96, 38.76], [-7.81, 13.65, 38.73], [-1.32, 9.23, 38.4], [-1.48, 7.29, 37.79], [2.24, 3.6, 37.66], [-6.25, 12.08, 37.44], [1.06, 6.79, 37.44], [-7.38, 15.31, 37.55], [-3.74, 11.66, 37.23], [-3.87, 9.69, 36.74], [2.75, 5.19, 36.49], [-1.81, 9.73, 36.23], [-9.1, 14.94, 36.27], [-6.34, 14.27, 36.09], [-3.94, 5.58, 35.76], [0.1, 7.82, 35.19], [3.8, 4.13, 35.03], [-4.71, 12.63, 35.04], [0.55, 5.29, 35.02], [-7.94, 13.77, 34.9], [-6.36, 8.01, 34.7], [-2.3, 10.23, 34.17], [2.2, 3.65, 33.84], [-2.33, 8.16, 33.68], [-7.56, 15.48, 33.68], [-8.94, 10.58, 33.52], [-0.27, 8.18, 33.18], [-0.39, 6.2, 32.63], [-11.34, 12.99, 32.44], [-5.18, 11.1, 32.51], [2.14, 5.8, 32.35], [-6.33, 14.27, 32.33], [-2.71, 10.6, 32.14], [-2.83, 8.62, 31.58], [3.79, 4.13, 31.25], [-0.78, 8.65, 31.11], [-8.03, 13.89, 31.12], [-5.2, 13.21, 30.92], [-2.91, 4.51, 30.59], [1.15, 6.71, 30.08], [-7.63, 15.56, 29.87], [-4.5, 10.96, 30.11], [1.63, 4.18, 29.72], [-6.78, 12.7, 29.7], [-5.35, 6.88, 29.51], [-1.34, 9.15, 28.88], [-9.27, 15.1, 28.66], [-1.31, 7.06, 28.58], [-6.43, 14.43, 28.59], [0.71, 7.11, 27.91], [0.61, 5.11, 27.55], [-10.11, 11.82, 27.23], [3.13, 4.84, 27.56], [-7.82, 15.94, 26.27], [-9.55, 13.3, 41.2], [-7.86, 11.61, 40.54], [-11.14, 12.8, 40.15], [-7.47, 9.12, 39.68], [-5.48, 9.22, 39.33], [-5.49, 7.13, 38.75], [1.89, 1.86, 38.76], [-9.9, 11.56, 38.73], [-3.41, 7.14, 38.4], [-3.57, 5.2, 37.79], [0.15, 1.51, 37.66], [-8.34, 9.99, 37.44], [-1.03, 4.7, 37.44], [-9.47, 13.22, 37.55], [-5.83, 9.57, 37.23], [-5.96, 7.6, 36.74], [0.65, 3.1, 36.49], [-3.9, 7.64, 36.23], [-11.2, 12.85, 36.27], [-8.43, 12.18, 36.09], [-1.84, 7.67, 35.76], [-1.99, 5.73, 35.19], [1.71, 2.04, 35.03], [-6.8, 10.54, 35.04], [-1.54, 3.2, 35.02], [-10.03, 11.68, 34.9], [-4.27, 10.1, 34.7], [-4.39, 8.14, 34.17], [0.1, 1.55, 33.84], [-4.42, 6.07, 33.68], [-9.65, 13.39, 33.68], [-6.85, 12.67, 33.52], [-2.36, 6.09, 33.18], [-2.48, 4.12, 32.63], [-9.24, 15.08, 32.44], [-7.28, 8.97, 32.48], [0.04, 3.68, 32.29], [-8.41, 12.16, 32.33], [-4.81, 8.56, 32.06], [-4.96, 6.57, 31.55], [1.7, 2.05, 31.25], [-2.88, 6.56, 31.11], [-10.11, 11.8, 31.12], [-7.23, 11.08, 30.87], [-0.82, 6.6, 30.59], [-0.93, 4.62, 30.05], [-9.71, 13.48, 29.88], [-5.93, 9.28, 29.49], [-0.49, 2.08, 29.8], [-8.86, 10.59, 29.72], [-3.24, 8.92, 29.52], [-3.42, 7.02, 28.94], [-11.31, 13.0, 28.74], [-3.42, 4.97, 28.58], [-8.5, 12.31, 28.63], [-1.39, 5.07, 27.88], [-1.47, 3.09, 27.64], [-8.02, 14.01, 27.23], [1.01, 2.31, 26.99], [-9.45, 13.29, 26.14]], "largest_force_eV_per_A": 0.054}, "run_times": ["structure search with the learned potential PET-MAD and D3 (246 atoms): 387 s on 16 vCPUs (Intel Xeon).", "r²SCAN+rVV10 potentials and edges of a bulk crystal in our DFT code (7 atoms): 8 s on 16 vCPUs (AMD EPYC).", "HSE06 band edges of a bulk crystal in our DFT code (7 atoms): 9 s on 16 vCPUs (AMD EPYC).", "r²SCAN+rVV10 relaxation of a slab in our DFT code, 5 runs (120 to 246 atoms): 361 to 3,392 s each on 16 vCPUs (AMD EPYC, Intel Xeon).", "r²SCAN+rVV10 single point of a slab in our DFT code, 2 runs (246 atoms): 347 to 569 s each on 60 vCPUs (Intel Xeon).", "r²SCAN+rVV10 single point of a slab in our DFT code, 3 runs (120 to 126 atoms): 164 to 243 s each on 16 vCPUs (Intel Xeon).", "r²SCAN+rVV10 relaxation of a slab in our DFT code (246 atoms): 23,640 s on 16 vCPUs (Intel Xeon)."]}